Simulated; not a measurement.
{"formula": "Fr2CuMnS4", "space_group": "Fddd", "property": "relaxed structure and formation energy", "method": {"name": "r²SCAN+rVV10", "program": "dft", "known_error": "On compounds with a large volume per atom in our tests, it missed measured formation enthalpies by 0.06 eV per atom and volumes by 1.7% on average."}, "notes": ["DFT took every step of the relaxation. No distortion of lower symmetry was looked for, except any that an order of spins or orbitals brings, so the crystal may be unstable against one.", "The values with spin–orbit coupling rest on a further run, with no atom moved and the spins started along c. All the others leave it out.", "The hull is built from a list of measured and predicted phases of these elements, in the same method. Most of those were relaxed by a learned potential and then loosely by DFT, which in a few left the potential's cell as it was.", "Our list of phases has no other structure of this formula, so none was compared.", "Nearly all the compounds of Fr from which the hull is built are copies of like elements' compounds, so a missing competing phase is likelier than usual.", "Francium has no stable isotope, so this crystal is radioactive.", "Without a U, the gap in r²SCAN+rVV10 of a compound with moments on an open d shell can be several times too narrow.", "r²SCAN+rVV10 can choose the wrong magnetic order, or give one to a crystal that really has none."], "caution": "Some of these results are doubtful; see the notes after them.", "values": {"formation_energy_eV_per_atom": -0.948, "energy_above_hull_meV_per_atom": 17, "band_gap_eV": 0.4, "gap_is_direct": false, "least_direct_gap_eV": 0.64, "density_g_per_cm3": 4.93, "volume_Å3_per_atom": 29.18, "magnetic_order": "ferromagnetic", "kind_of_order_is_decided_in_this_method": false, "net_moment_μB_per_formula_unit": 2.0, "formation_energy_with_spin_orbit_eV_per_atom": -0.95, "band_gap_with_spin_orbit_eV": 0.4, "dimensions_of_bonding": 3, "is_polar": false, "nearest_neighbours_Å": {"Mn–S": 2.13, "Cu–S": 2.27, "Fr–S": 3.54}, "neighbours": {"Fr": "8 S at 3.54 to 3.75 Å", "Cu": "4 S at 2.27 Å and 2 Mn at 2.77 Å [CuS₄ tetrahedron, angles 98 to 116°]", "Mn": "4 S at 2.13 Å and 2 Cu at 2.77 Å [MnS₄ tetrahedron]", "S": "1 Mn at 2.13 Å, 1 Cu at 2.27 Å (Mn–S–Cu 78°) and 4 Fr at 3.54 to 3.75 Å"}, "lowest_mixture_of_other_formulas": [{"formula": "Fr2S3", "space_group": "Cmc2_1", "share_of_atoms": 0.343, "formation_energy_eV_per_atom": -0.96, "structure_is_by_analogy": true}, {"formula": "Fr2Mn3S4", "space_group": "Ibam", "share_of_atoms": 0.331, "formation_energy_eV_per_atom": -1.307, "structure_is_by_analogy": true}, {"formula": "FrCu3S3", "space_group": "Pm-3n", "share_of_atoms": 0.275, "formation_energy_eV_per_atom": -0.59, "structure_is_by_analogy": true}, {"formula": "CuMn2S4", "space_group": "Fd-3m", "share_of_atoms": 0.051, "formation_energy_eV_per_atom": -0.804, "structure_is_by_analogy": true}], "energy_above_that_mixture_meV_per_atom": 17}, "structure": {"origin_choice": 2, "cell": {"a": 5.546, "b": 13.854, "c": 24.305}, "sites": [["Fr", "16g", 0.125, 0.125, 0.3012], ["Cu", "8a", 0.125, 0.125, 0.125], ["Mn", "8b", 0.125, 0.125, 0.625], ["S", "32h", 0.1056, 0.2874, 0.8254]], "relaxed_in": "r²SCAN+rVV10", "before_relaxation": {"source": "a guess, made by putting other elements into another crystal's structure, with its cell estimated from like compounds, by learned potentials and a fit to DFT's volumes", "space_group": "Fddd", "origin_choice": 2, "cell": {"a": 5.541, "b": 14.1, "c": 24.753}, "sites": [["Fr", "16g", 0.125, 0.125, 0.3009], ["Cu", "8a", 0.125, 0.125, 0.125], ["Mn", "8b", 0.125, 0.125, 0.625], ["S", "32h", 0.1025, 0.2866, 0.8259]]}}, "notes_on_the_results": {"notes": ["Through its 4 S, Cu shares edges with 2 Mn. Through its 4 S, Mn shares edges with 2 Cu. That count leaves out Fr.", "The formation energy is relative to bcc Fr (a calculated form, as the solid has never been made), fcc Cu, antiferromagnetic δ-Mn (lower in r²SCAN+rVV10 than its usual form) and orthorhombic S₈.", "The relaxed crystal is itself among the listed phases, one built by analogy with a form of Cs₂CuMnS₄.", "The magnetic order is undecided, since the lowest states are too close to rank with confidence.", "The band gap is indirect, from the zone-boundary point k = (0.5, 0.5, 0.5) to a point near k = (0.05, 1, 1). Both edges of the gap belong to the majority spin. The least direct gap within one spin lies at the zone-boundary point k = (0.5, 0.5, 0.5). Here k is in the reciprocal axes of the conventional cell."]}, "run_times": {"relaxation_and_ground_state": ["r²SCAN+rVV10 single point, 4 runs (16 atoms): from 58 s (30 k-points, light settings) to 2.9 min (20 k-points, spin-polarised) on 4 vCPUs (Intel Xeon), summing to 7.4 min.", "r²SCAN+rVV10 single point, 18 runs (spin-polarised): from 31 s (16 atoms, 48 k-points, light settings) to 8.1 min (32 atoms, 96 k-points) on 16 vCPUs, summing to 39 min.", "r²SCAN+rVV10 single point (64 atoms, 48 k-points, spin-polarised): 9.8 min on 32 vCPUs (Intel Xeon).", "r²SCAN+rVV10 relaxation, 3 runs (spin-polarised): from 83 s (16 atoms, 40 k-points, 5 steps) to 18 min (64 atoms, 10 k-points, 4 steps) on 16 vCPUs, summing to 27 min.", "r²SCAN+rVV10 single point with band energies, 4 runs (16 atoms, spin-polarised): from 65 s (30 k-points, bands at 14 k-points) to 2.1 min (192 k-points, bands at 17 k-points) on 16 vCPUs (Intel Xeon), summing to 7.0 min.", "r²SCAN+rVV10+SOC single point with band energies (16 atoms, 30 k-points, bands at 14 k-points): 5.6 min on 16 vCPUs (Intel Xeon).", "Together these used 27 vCPU-hours."]}}